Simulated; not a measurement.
{"property": "how strain changes a point defect's energies", "host": "zinc-blende BAs", "formula": "BAs", "defect": "Zn on a site of B", "symbol": "Zn_B", "method": "Plane-wave PAW DFT, in a supercell of 256 sites with one k-point away from Γ, Gaussian smearing of 0.01 eV and no symmetry, at 0 K and without vibrations, dispersion or spin–orbit coupling. Each charge starts from its own lowest site, structure and spin, which a search of many sites, rebonded shapes and random moves had found in r²SCAN and HSE06, without strain. HSE06 relaxed the atoms to 0.005 eV/Å without strain, and to 0.01 at each strain of the series. DD-r²SCAN and r²SCAN each moved the atoms again, without strain. Each method has its own lattice and elastic constants, and its cutoff's middle is 390 eV in HSE06, 450 eV in DD-r²SCAN and 450 eV in r²SCAN. DD-r²SCAN is a dielectric-dependent global hybrid on r²SCAN, whose 10.7% of exact exchange is the inverse of r²SCAN's optical permittivity. G₀W₀ gives only the slope of the host's gap, on r²SCAN's orbitals and lattice and among 6×6×6 k-points. Each relaxed cell was searched for lower electronic states, with an open shell's net spin held. A strained one starts from the unstrained structure and magnetic order, so another form may come lower under strain. Dipoles come from the stress less the perfect supercell's, averaged over the defect's own symmetry. Charged formation energies have Kumagai and Oba's correction, with r²SCAN's static permittivity and its slope in the strain. Their dipoles take the band edge's own slope, in place of the program's estimated offset.", "known_error": "Against measurements, and as a share of their mean size, HSE06 missed the volumes of 12 dopants in Si, Ge, GaAs and diamond by 20% on average, the pressure shifts of 16 levels in Si, Ge, GaAs and InP by 19%, and the traceless dipoles of 6 defects in Si and diamond by 26%, with every clear sign right. Most of those levels' shifts are largely the band's own. No other host was checked, and so no oxide or nitride.", "definitions": "Strain and stress are positive in tension. The conventional cell's a lies along x and its b in the plane of x and y, and tensors are listed as xx, yy, zz, yz, xz and xy. The elastic dipole is minus the formation energy's slope in the strain, with the atoms' chemical potentials fixed. The relaxation volume is that energy's slope in the pressure, where 1 Å³ is 6.24 meV/GPa. It's the crystal's change of volume at a fixed number of sites. An atom's listed neighbours are only its nearest, and may leave out bonds that are over about a tenth longer. A charged defect's values depend on where its electrons go, and have the Fermi level tied to the valence band's top unless they name the conduction band. Where a strain splits either edge, dipoles and slopes take its mean, while the series takes the highest valence state and the lowest conduction one. Under biaxial strain the crystal is a film on the named plane with a free face, and under uniaxial stress a bar along the named direction with free sides, both by linear elasticity. Slopes are for the printed orientation under each equivalent plane or direction. The series takes at each sign the one that lowers the energy most, as if the defect could turn. Each charge is oriented and turned by itself, so the difference of two charges' printed slopes needn't be a level's.", "notes": [], "host_crystal": {"space_group": "F-43m", "a_b_c_Å": {"HSE06": [4.771, 4.771, 4.771], "DD-r²SCAN": [4.773, 4.773, 4.773], "r²SCAN": [4.785, 4.785, 4.785]}, "volume_per_atom_Å3": {"HSE06": 13.58, "DD-r²SCAN": 13.6, "r²SCAN": 13.69}, "bulk_modulus_GPa": {"HSE06": 146, "DD-r²SCAN": 145, "r²SCAN": 140}, "elastic_constants_in_HSE06_GPa": {"C11": 296, "C12": 71, "C44": 160}, "band_gap_eV": {"HSE06": 1.82, "DD-r²SCAN": 1.87, "r²SCAN": 1.38}, "gap_under_pressure_meV_per_GPa": {"HSE06": -6.7, "DD-r²SCAN": -6.5, "r²SCAN": -7.0, "G₀W₀": -5.5}, "dipole_to_add_per_unit_charge_for_the_conduction_band_in_HSE06_eV": [-1.0, -1.0, -1.0, 0.0, 0.0, 0.0]}, "states": [{"charge": 0, "net_spin_μB": 1, "structure_in_HSE06": {"point_group_within_0.04_Å": "3m", "in_words": "One Zn has 4 As at 2.27 to 2.33 Å, and lies on a site of B, which in the perfect crystal has 4 neighbours at a mean 2.07 Å. The largest moments, in μB, are 0.16 on As.", "nearest_atoms_Å": ["Zn 0.00 0.00 0.00", "As -1.28 1.36 -1.28", "As -1.28 -1.28 1.36", "As 1.36 -1.28 -1.28", "As 1.35 1.35 1.35"]}, "Bader_charges_and_volumes_in_HSE06": "Zn +0.45 e and 13.1 Å³; the perfect host's As -0.20 e and 18.5 Å³; the perfect host's B +0.20 e and 8.7 Å³", "elastic_dipole_eV": {"HSE06": [13.3, 13.3, 13.3, -2.7, -2.7, -2.7], "DD-r²SCAN": [13.0, 13.0, 13.0, -2.6, -2.6, -2.6], "r²SCAN": [12.6, 12.6, 12.6, -2.6, -2.6, -2.6]}, "relaxation_volume_Å3": {"HSE06": 14.6, "DD-r²SCAN": 14.3, "r²SCAN": 14.3}, "slopes_of_the_formation_energy": {"meV_per_%_of_biaxial_strain": {"(0 0 1), (0 1 0), (1 0 0)": {"HSE06": -203, "DD-r²SCAN": -200, "r²SCAN": -194}}, "meV_per_%_of_strain_under_uniaxial_stress": {"[1 1 0], [0 1 1], [1 0 1]": {"HSE06": -72, "DD-r²SCAN": -71, "r²SCAN": -69}, "[1 -1 0], [1 0 -1], [0 1 -1]": {"HSE06": -127, "DD-r²SCAN": -125, "r²SCAN": -121}}}}, {"charge": -1, "net_spin_μB": 0, "structure_in_HSE06": {"point_group_within_0.04_Å": "-43m", "in_words": "One Zn has 4 As at 2.27 Å, and lies on a site of B, which in the perfect crystal has 4 neighbours at a mean 2.07 Å.", "nearest_atoms_Å": ["Zn 0.00 0.00 0.00", "As -1.31 1.31 -1.31", "As -1.31 -1.31 1.31", "As 1.31 1.31 1.31", "As 1.31 -1.31 -1.31"]}, "Bader_charges_and_volumes_in_HSE06": "Zn +0.45 e and 12.8 Å³", "elastic_dipole_eV": {"HSE06": [13.2, 13.2, 13.2, 0.0, 0.0, 0.0], "DD-r²SCAN": [12.9, 12.9, 12.9, 0.0, 0.0, 0.0], "r²SCAN": [12.4, 12.4, 12.4, 0.0, 0.0, 0.0]}, "relaxation_volume_Å3": {"HSE06": 14.5, "DD-r²SCAN": 14.2, "r²SCAN": 14.2}, "relaxation_volume_with_the_Fermi_level_at_the_conduction_band_Å3": {"HSE06": 15.6, "DD-r²SCAN": 15.3, "r²SCAN": 15.3}, "slopes_of_the_formation_energy": {"meV_per_%_of_biaxial_strain": {"(0 0 1), (0 1 0), (1 0 0)": {"HSE06": -201, "DD-r²SCAN": -198, "r²SCAN": -192}}, "meV_per_%_of_strain_under_uniaxial_stress": {"[1 1 0], [1 -1 0], [1 0 -1], [0 1 1], [0 1 -1], [1 0 1]": {"HSE06": -99, "DD-r²SCAN": -97, "r²SCAN": -94}}}}], "levels": [{"transition": "(0/-1)", "notes": ["In r²SCAN it lies outside the gap."], "above_the_valence_band_eV": {"HSE06": 0.04, "DD-r²SCAN": 0.08, "r²SCAN": -0.07}, "growth_of_its_distance_from_the_valence_band_meV_per_GPa": {"HSE06": -1, "DD-r²SCAN": -1, "r²SCAN": -1}, "growth_of_its_distance_from_the_conduction_band_meV_per_GPa": {"HSE06": -6, "DD-r²SCAN": -6, "r²SCAN": -6}}], "agreement_of_the_methods": "Each of the defect's volumes and slopes has 3 methods. Of the 9 that aren't close to zero, they agree on every sign, and their range is a median 4% of the largest size.", "series_in_HSE06": {"hydrostatic_pressure": {"volume_change_%": [-1.5, 0.0, 1.5], "pressure_GPa": [2.26, 0.0, -2.11], "band_gap_eV": [1.804, 1.819, 1.834], "charge_0": {"change_in_formation_energy_meV": [202, 0, -197], "mean_distance_from_Zn_to_its_4_nearest_As_Å": [2.274, 2.285, 2.296]}, "charge_-1": {"change_in_formation_energy_meV": [200, 0, -196], "mean_distance_from_Zn_to_its_4_nearest_As_Å": [2.261, 2.272, 2.281]}, "(0/-1)_above_the_valence_band_eV": [0.041, 0.043, 0.044]}, "biaxial_strain_on_(0 0 1)_unless_another_is_named": {"strain_%": [-2.0, -1.0, 0.0, 1.0, 2.0], "stress_GPa": [-7.17, -3.45, 0.0, 3.2, 6.18], "volume_change_per_unit_strain": 1.52, "band_gap_eV": [1.547, 1.685, 1.819, 1.603, 1.396], "rise_of_the_valence_top_beyond_its_mean_slope_meV": [111, 53, 0, 99, 195], "what_spin–orbit_coupling_would_add_to_that_rise_meV": [-2, -1, 0, -33, -47], "charge_0": {"change_in_formation_energy_meV": [318, 168, 0, -239, -505], "mean_distance_from_Zn_to_its_4_nearest_As_Å": [2.263, 2.273, 2.285, 2.294, 2.305]}, "charge_-1": {"change_in_formation_energy_meV": [292, 148, 0, -301, -597], "mean_distance_from_Zn_to_its_4_nearest_As_Å": [2.251, 2.261, 2.272, 2.282, 2.293]}, "(0/-1)_above_the_valence_band_eV": [0.017, 0.023, 0.043, -0.019, -0.049], "notes": ["At +1% and +2%, (0/-1) lies in the valence band, so the charge 0 isn't stable in the gap there, though the supercell holds it."]}, "uniaxial_stress_along_[1 1 0]_unless_another_is_named": {"strain_%": [-1.0, 0.0, 1.0], "stress_GPa": [-3.36, 0.0, 3.17], "volume_change_per_unit_strain": 0.75, "band_gap_eV": [1.709, 1.819, 1.705], "rise_of_the_valence_top_beyond_its_mean_slope_meV": [70, 0, 48], "what_spin–orbit_coupling_would_add_to_that_rise_meV": [-26, 0, -14], "charge_0": {"direction": ["[1 1 0]", null, "[1 -1 0]"], "change_in_formation_energy_meV": [40, 0, -126], "mean_distance_from_Zn_to_its_4_nearest_As_Å": [2.279, 2.285, 2.29]}, "charge_-1": {"change_in_formation_energy_meV": [28, 0, -147], "mean_distance_from_Zn_to_its_4_nearest_As_Å": [2.267, 2.272, 2.277]}, "(0/-1)_above_the_valence_band_eV": [0.031, 0.043, 0.021]}}, "run_times": ["HSE06 relaxation and search for lower states of the perfect supercell, in the DFT code (256 atoms): 41 s on one H200.", "HSE06 relaxation and search for lower states, in the DFT code, 3 runs (256 atoms): 47 to 109 s each on one H100.", "HSE06 relaxations and searches for lower states under strain of the perfect supercell, in the DFT code, 4 runs (256 atoms): 72 to 138 s each on one H200.", "HSE06 relaxations and searches for lower states under strain, in the DFT code, 2 runs (256 atoms): 316 to 398 s each on one H100.", "DD-r²SCAN relaxation and search for lower states of the perfect supercell, in the DFT code (256 atoms): 54 s on one H200.", "DD-r²SCAN relaxation and search for lower states, in the DFT code, 2 runs (256 atoms): 70 to 90 s each on one H100.", "r²SCAN relaxation and search for lower states of the perfect supercell, in the DFT code (256 atoms): 276 s on 16 vCPUs (AMD EPYC).", "r²SCAN relaxation and search for lower states, in the DFT code, 2 runs (256 atoms): 363 to 823 s each on 16 vCPUs (AMD EPYC, Intel Xeon)."]}